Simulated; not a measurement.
{"material": "P6₃mc CdS(11-20) on P3₁21 GeO₂(10-11)", "family": "junctions of semiconductors and insulators", "design": {"substrate": "GeO2 P3_121", "film": "CdS", "fit": 1}, "method": "One abrupt interface between two stoichiometric slabs in vacuum, at 0 K, with the film strained to the substrate. Indices are on the axes of each space group's standard setting. Each crystal was relaxed beforehand in r²SCAN+rVV10 in VASP. The learned potential PET-MAD ranked its faces and endings, and with D3 chose the arrangement, and but for magnetic metals and some other magnets set the film's thinning and inner displacements and each slab's far face, which DFT holds as they are. r²SCAN+rVV10 in our DFT code (PAW, 480 eV, dipole correction) relaxed up to 6 Å on each side of the interface, and the same atoms of each slab alone, for up to three pairs of endings. The values are those of the pair with the highest work of separation less the cost of its two cuts, which is the potential's less what the bare slabs gain in DFT. That pair's bare substrate is then looked up in a table, made once beforehand, of the slabs that this library's calculations relaxed for the same cut of that face. The lowest in the same cell and on the same k-mesh is taken, unless one on another mesh, or in a smaller cell that tiles this one, is clearly lower. Any with more paired anions is passed over. The table's slab is run as it stands, in this cell and on this k-mesh, and here it's 0.43 J/m² lower than the search's own. So the work of separation, the substrate's bare levels and the dipole are that slab's. The bare film is the search's own, and may not be its lowest. The film is then joined to that slab again, as it is wherever under 0.5 J/m² of work is left. On that build the new cell ends 0.17 J/m² above the first, so the first is reported, with none of its values from that build. The field that carries the joined cell's band edges to the interface is still fitted with the search's own slab. Band edges are those of the unstrained bulk crystals in HSE06, plus any spin–orbit shift, lined up by the atoms' potentials in each slab's middle, and followed to the interface along any field there. The spin–orbit shifts of GeO₂ and CdS are from r²SCAN in VASP. A bare slab's levels follow its field only until a band edge reaches the Fermi level, but the dipole follows it all the way, as the joined cell's levels do.", "check_against_measurements": {"summary": "The valence offsets were compared with published measurements on 103 pairs, whatever face was measured, and the conduction offsets on 40, many of them derived from measured gaps. They were 0.91 and 0.93 eV off (root mean square). Half of the valence offsets were within 0.38 eV, but 19 missed by over 1 eV, and the worst by 3.9 eV. Sorted afterwards, those with a face that is said to be made neutral by a partly filled plane, or with a warning of a field, did no better than predicting no change, and those with a gap of over 6 eV were about 1.2 eV off. The work and the dipole are unchecked. About a fifth of the library was added after this comparison: most of its magnets, ordered alloys and semimetals, every crystal of over 24 atoms, and those with Pr, Nd or a noble gas.", "properties": {"valence offset": {"bar": "missed, with a mean error in a change of 0.92 eV, against a bar of 0.35 and 1.76 for predicting no change", "least_change_taken_as_resolved": "0.95 eV"}, "conduction offset": {"bar": "missed, with a mean error in a change of 0.70 eV, against a bar of 0.35 and 1.42 for predicting no change", "least_change_taken_as_resolved": "0.95 eV"}}}, "warnings": ["Nothing tests how far the two crystals would react in time, or whether this interface could be grown. Other faces, endings or oxygen contents can give very different values."], "caution": "Some of these results are doubtful; see the notes after them.", "substrate": {"formula": "GeO2", "space_group": "P3_121", "lattice_lengths_A": [4.927, 4.927, 5.651], "face": "(10-11)", "cells_in_the_ending": 1, "outer_planes_before_relaxing": "O, GeO at 0.9 Å, GeO₂ at 1.3 Å, GeO at 1.8 Å", "on_the_relaxed_bare_face": "each element's outermost atom lies at a depth of 0.0 Å for O and 1.1 Å for Ge", "hse06_gap_eV": 5.43, "r2scan_rvv10_gap_without_spin_orbit_coupling_eV": 4.14, "spin_orbit_coupling_included": true, "bare_ionisation_energy_eV": 9.49, "bare_electron_affinity_eV": 4.06}, "film": {"formula": "CdS", "space_group": "P6_3mc", "lattice_lengths_A": [4.149, 4.149, 6.761], "face": "(11-20)", "cells_in_the_ending": 1, "outer_planes_before_relaxing": "Cd₂S₂, Cd₂S₂ at 2.1 Å", "on_the_relaxed_bare_face": "each element's outermost atom lies at a depth of 0.0 Å for S and 0.6 Å for Cd", "note": "The lattice lengths are the unstrained crystal's, and the bare levels the strained film's.", "hse06_gap_eV": 2.19, "r2scan_rvv10_gap_without_spin_orbit_coupling_eV": 1.59, "spin_orbit_coupling_included": true, "bare_ionisation_energy_eV": 6.73, "bare_electron_affinity_eV": 4.53}, "fit": "2 cells of CdS(11-20) on 3 of GeO₂(10-11), with [1-10-1] along [1-10-1], in 104.7 Å² and 234 atoms; the film is strained by +4.7% and +2.9% in the plane and −3.8% along its normal", "values": {"valence_offset_eV": 2.4, "conduction_offset_eV": -0.84, "work_of_separation_J_per_m2": 0.38, "shortest_distance_across_A": 1.72, "interface_dipole_eV": -0.42, "alignment": "straddling (type I), with the lower conduction edge in CdS and the higher valence edge in CdS"}, "standard_errors": {}, "definitions": {"valence_offset_eV": "The film's valence edge less the substrate's.", "conduction_offset_eV": "The film's conduction edge less the substrate's.", "work_of_separation_J_per_m2": "The energy to part the interface into two relaxed slabs, with the film still strained.", "shortest_distance_across_A": "The shortest distance between an atom of the substrate and one of the film.", "interface_dipole_eV": "How far joining raises the film's levels against the substrate's, from where a common vacuum level puts them."}, "search": ["the learned potential PET-MAD, with D3's dispersion, relaxed 32 placings, and has a work of separation of 0.78 J/m² for this one, against its own bare slabs", "GeO₂ ends, before relaxing and in one cell of its face, in O, GeO at 0.9 Å, GeO₂ at 1.3 Å, GeO at 1.8 Å", "CdS ends, before relaxing and in one cell of its face, in Cd₂S₂, Cd₂S₂ at 2.1 Å"], "other_endings": [], "bonding": "shortest distance across 1.72 Å (S–O, the film's atom first); contacts within 1.17 times their covalent radii and 0.7 Å of both atoms' shortest: S–O 1.0 per nm² at 1.72 Å, Cd–O 4.8 per nm² at 2.16–2.45 Å, S–Ge 1.9 per nm² at 2.17–2.21 Å, Cd–Ge 1.0 per nm² at 2.55 Å", "structure": {"cell_A": [[-7.391, -7.081, 0.0], [7.391, -7.081, 0.0], [0.0, 0.0, 50.4]], "symbols": "O O Ge O Ge O Ge O O O O Ge O Ge O Ge O O O O Ge O Ge O Ge O O O O Ge O Ge O Ge O O O O Ge O Ge O Ge O O O O Ge O Ge O Ge O O O O Ge O Ge O Ge O O O O Ge O Ge O Ge O O O O Ge O Ge O Ge O O O O Ge O Ge O Ge O O O O Ge O Ge O Ge O O O O Ge O Ge O Ge O O O O Ge O Ge O Ge O O O O Ge O Ge O Ge O O O O Ge O Ge O Ge O O O O Ge O Ge O Ge O O O O Ge O Ge O Ge O O O O Ge O Ge O Ge O O Cd Cd S S Cd Cd S S Cd Cd S S Cd Cd S S Cd Cd S S Cd Cd S S Cd Cd S S Cd Cd S S Cd Cd S S Cd Cd S S Cd Cd S S Cd Cd S S Cd Cd S S Cd Cd S S Cd Cd S S Cd Cd S S Cd Cd S S Cd Cd S S", "substrate_atoms": 162, "positions_from_the_learned_potential_A": [[-0.94, -5.15, 6.67], [-2.91, -3.05, 7.38], [1.49, -7.1, 8.77], [-0.14, -1.3, 7.97], [-1.86, -4.42, 7.82], [4.75, -7.35, 8.52], [3.93, -8.9, 8.42], [1.93, -5.46, 8.83], [-1.06, -3.73, 9.31], [3.9, -9.37, 10.13], [6.73, -7.45, 10.72], [-1.31, -4.34, 10.9], [-0.46, -5.86, 11.2], [0.34, -1.8, 11.36], [-2.89, -4.62, 11.59], [1.15, -6.08, 11.79], [-0.74, -3.03, 11.93], [3.76, -8.38, 12.72], [1.3, -6.62, 13.43], [-0.74, -4.89, 14.22], [3.56, -8.86, 14.39], [-3.02, -3.31, 14.68], [0.26, -6.21, 14.78], [-0.56, -2.03, 14.87], [-1.36, -3.56, 15.16], [4.19, -7.54, 15.34], [1.3, -5.81, 16.12], [-1.17, -4.05, 16.84], [4.19, -9.4, 17.62], [1.1, -6.29, 17.8], [-0.56, -0.74, 18.09], [-2.2, -3.64, 18.18], [-0.56, -6.54, 18.28], [3.56, -8.07, 18.57], [1.73, -4.97, 18.74], [-1.17, -3.23, 19.53], [3.76, -8.56, 20.24], [1.84, -6.81, 21.29], [-1.32, -3.73, 21.2], [-0.51, -5.24, 21.55], [0.24, -1.05, 21.54], [-2.97, -3.97, 21.75], [1.13, -5.45, 22.12], [-0.67, -2.42, 22.14], [3.94, -8.08, 23.0], [1.21, -5.76, 23.84], [-1.0, -4.24, 24.95], [3.68, -8.13, 24.72], [4.48, -9.45, 25.71], [0.22, -5.48, 25.24], [-0.53, -1.39, 24.77], [-1.14, -2.7, 25.76], [-0.66, -6.99, 25.65], [1.06, -5.25, 26.72], [3.99, -5.15, 6.67], [2.02, -3.05, 7.38], [6.42, -7.1, 8.77], [-2.61, -8.38, 7.97], [3.07, -4.42, 7.82], [-5.11, -7.35, 8.52], [1.46, -1.82, 8.42], [-0.54, -12.54, 8.83], [3.87, -3.73, 9.31], [1.43, -2.28, 10.13], [-3.12, -7.45, 10.72], [3.62, -4.34, 10.9], [4.47, -5.86, 11.2], [-2.12, -8.88, 11.36], [2.04, -4.62, 11.59], [6.08, -6.08, 11.79], [-3.2, -10.11, 11.93], [1.3, -1.3, 12.72], [6.22, -6.62, 13.43], [4.19, -4.89, 14.22], [1.1, -1.78, 14.39], [1.91, -3.31, 14.68], [5.19, -6.21, 14.78], [-3.02, -9.11, 14.87], [3.56, -3.56, 15.16], [-5.66, -7.54, 15.34], [-1.17, -12.89, 16.12], [3.76, -4.05, 16.84], [1.73, -2.31, 17.62], [6.03, -6.29, 17.8], [-3.02, -7.82, 18.09], [2.73, -3.64, 18.18], [4.37, -6.54, 18.28], [-6.29, -8.07, 18.57], [-0.74, -12.05, 18.74], [-3.63, -10.32, 19.53], [1.3, -1.47, 20.24], [6.63, -6.82, 20.99], [3.59, -3.72, 21.21], [4.38, -5.25, 21.53], [-2.2, -8.13, 21.59], [1.94, -3.95, 21.71], [-1.34, -12.56, 21.96], [-3.19, -9.45, 22.13], [-6.02, -7.69, 22.81], [-1.02, -13.04, 23.6], [-2.91, -11.17, 24.39], [1.18, -1.23, 24.4], [1.99, -2.71, 24.72], [5.44, -5.43, 25.0], [-3.01, -8.48, 25.25], [-3.79, -10.1, 25.52], [4.21, -6.65, 25.41], [-1.01, -12.29, 26.41], [1.52, -12.23, 6.67], [-0.45, -10.13, 7.38], [-3.44, -7.1, 8.77], [2.32, -8.38, 7.97], [0.6, -11.5, 7.82], [-0.18, -7.35, 8.52], [-1.0, -8.9, 8.42], [-3.0, -5.46, 8.83], [1.4, -10.81, 9.31], [-1.03, -9.37, 10.13], [1.8, -7.45, 10.72], [1.16, -11.42, 10.9], [-5.39, -5.86, 11.2], [2.81, -8.88, 11.36], [-0.42, -11.7, 11.59], [-3.77, -6.08, 11.79], [1.73, -10.11, 11.93], [-1.17, -8.38, 12.72], [-3.63, -6.62, 13.43], [1.73, -11.97, 14.22], [-1.36, -8.86, 14.39], [-0.56, -10.39, 14.68], [-4.66, -6.21, 14.78], [1.91, -9.11, 14.87], [1.1, -10.64, 15.16], [-0.74, -7.54, 15.34], [-3.63, -5.81, 16.12], [1.3, -11.13, 16.84], [-0.74, -9.4, 17.62], [-3.83, -6.29, 17.8], [1.91, -7.82, 18.09], [0.26, -10.72, 18.18], [-5.49, -6.54, 18.28], [-1.36, -8.07, 18.57], [-3.2, -4.97, 18.74], [1.3, -10.32, 19.53], [-1.17, -8.56, 20.24], [-3.21, -6.78, 21.11], [1.11, -10.79, 21.2], [1.92, -12.28, 21.6], [2.81, -8.21, 21.67], [-0.56, -11.03, 21.62], [-3.81, -5.47, 22.07], [1.73, -9.48, 22.17], [-1.25, -7.66, 22.98], [-3.64, -5.89, 23.78], [1.79, -11.27, 24.77], [-1.42, -8.21, 24.62], [-0.49, -9.7, 24.76], [-4.68, -5.63, 25.14], [2.02, -8.45, 25.19], [1.04, -9.89, 25.52], [-5.75, -6.98, 25.49], [-3.82, -5.4, 26.69], [1.05, -7.73, 43.13], [2.7, -4.18, 43.13], [0.63, -2.99, 43.73], [3.12, -6.53, 43.73], [4.38, -7.42, 41.74], [-0.63, -3.88, 41.73], [-3.03, -10.03, 41.66], [-0.61, -6.49, 41.66], [0.67, -7.42, 39.63], [3.08, -3.88, 39.63], [0.69, -2.93, 39.69], [3.06, -6.47, 39.69], [4.35, -7.37, 37.68], [-0.61, -3.83, 37.68], [-3.0, -9.97, 37.69], [-0.63, -6.43, 37.68], [0.66, -7.37, 35.69], [3.08, -3.83, 35.69], [0.69, -2.89, 35.69], [3.06, -6.43, 35.69], [4.35, -7.37, 33.69], [-0.61, -3.83, 33.69], [-3.0, -9.97, 33.7], [-0.63, -6.43, 33.69], [0.63, -7.33, 31.65], [3.12, -3.71, 31.63], [0.68, -2.91, 31.64], [2.95, -6.28, 31.92], [4.61, -7.31, 30.29], [-0.68, -3.89, 29.69], [-3.16, -9.99, 29.48], [-0.81, -6.44, 29.71], [0.66, -7.17, 27.8], [3.15, -4.57, 27.47], [-0.19, -2.3, 27.67], [3.15, -6.87, 28.34], [-6.34, -7.73, 43.13], [2.7, -11.26, 43.13], [0.63, -10.07, 43.73], [-4.27, -6.53, 43.73], [-3.01, -7.42, 41.74], [-0.63, -10.96, 41.73], [-3.03, -2.95, 41.66], [-0.61, -13.57, 41.66], [-6.72, -7.42, 39.63], [3.08, -10.96, 39.63], [0.69, -10.01, 39.69], [-4.33, -6.47, 39.69], [-3.04, -7.37, 37.68], [-0.61, -10.91, 37.68], [-3.0, -2.89, 37.69], [-0.63, -13.51, 37.68], [-6.73, -7.37, 35.69], [3.08, -10.91, 35.69], [0.69, -9.97, 35.69], [-4.33, -6.43, 35.69], [-3.04, -7.37, 33.69], [-0.61, -10.91, 33.69], [-3.0, -2.89, 33.7], [-0.63, -13.51, 33.69], [-6.68, -7.41, 31.74], [2.97, -11.0, 31.74], [0.63, -9.93, 31.64], [-4.32, -6.49, 31.69], [-3.21, -7.41, 29.49], [-0.79, -10.84, 29.71], [4.45, -9.88, 30.03], [-0.55, -13.35, 29.84], [0.17, -13.8, 27.4], [3.48, -9.37, 27.82], [0.91, -9.82, 27.72], [-4.67, -5.84, 28.1]], "relaxed_positions_A": [[-0.94, -5.15, 6.67], [-2.91, -3.05, 7.38], [1.49, -7.1, 8.77], [-0.14, -1.3, 7.97], [-1.86, -4.42, 7.82], [4.75, -7.35, 8.52], [3.93, -8.9, 8.42], [1.93, -5.46, 8.83], [-1.06, -3.73, 9.31], [3.9, -9.37, 10.13], [6.73, -7.45, 10.72], [-1.31, -4.34, 10.9], [-0.46, -5.86, 11.2], [0.34, -1.8, 11.36], [-2.89, -4.62, 11.59], [1.15, -6.08, 11.79], [-0.74, -3.03, 11.93], [3.76, -8.38, 12.72], [1.3, -6.62, 13.43], [-0.74, -4.89, 14.22], [3.56, -8.86, 14.39], [-3.02, -3.31, 14.68], [0.26, -6.21, 14.78], [-0.56, -2.03, 14.87], [-1.36, -3.56, 15.16], [4.19, -7.54, 15.34], [1.3, -5.81, 16.12], [-1.17, -4.05, 16.84], [4.19, -9.4, 17.62], [1.1, -6.29, 17.8], [-0.56, -0.74, 18.09], [-2.2, -3.64, 18.18], [-0.56, -6.54, 18.28], [3.56, -8.07, 18.57], [1.73, -4.97, 18.74], [-1.17, -3.23, 19.53], [3.76, -8.56, 20.24], [1.83, -6.81, 21.27], [-1.33, -3.73, 21.21], [-0.51, -5.24, 21.53], [0.24, -1.04, 21.55], [-2.97, -3.97, 21.75], [1.13, -5.45, 22.12], [-0.67, -2.41, 22.13], [3.95, -8.08, 22.99], [1.22, -5.78, 23.83], [-0.98, -4.24, 24.91], [3.69, -8.14, 24.71], [4.49, -9.46, 25.67], [0.23, -5.48, 25.24], [-0.52, -1.38, 24.75], [-1.12, -2.7, 25.73], [-0.66, -6.99, 25.64], [1.07, -5.25, 26.71], [3.99, -5.15, 6.67], [2.02, -3.05, 7.38], [6.42, -7.1, 8.77], [-2.61, -8.38, 7.97], [3.07, -4.42, 7.82], [-5.11, -7.35, 8.52], [1.46, -1.82, 8.42], [-0.54, -12.54, 8.83], [3.87, -3.73, 9.31], [1.43, -2.28, 10.13], [-3.12, -7.45, 10.72], [3.62, -4.34, 10.9], [4.47, -5.86, 11.2], [-2.12, -8.88, 11.36], [2.04, -4.62, 11.59], [6.08, -6.08, 11.79], [-3.2, -10.11, 11.93], [1.3, -1.3, 12.72], [6.22, -6.62, 13.43], [4.19, -4.89, 14.22], [1.1, -1.78, 14.39], [1.91, -3.31, 14.68], [5.19, -6.21, 14.78], [-3.02, -9.11, 14.87], [3.56, -3.56, 15.16], [-5.66, -7.54, 15.34], [-1.17, -12.89, 16.12], [3.76, -4.05, 16.84], [1.73, -2.31, 17.62], [6.03, -6.29, 17.8], [-3.02, -7.82, 18.09], [2.73, -3.64, 18.18], [4.37, -6.54, 18.28], [-6.29, -8.07, 18.57], [-0.74, -12.05, 18.74], [-3.63, -10.32, 19.53], [1.3, -1.47, 20.24], [6.63, -6.82, 20.97], [3.58, -3.71, 21.21], [4.38, -5.25, 21.5], [-2.2, -8.12, 21.59], [1.93, -3.96, 21.71], [-1.34, -12.56, 21.93], [-3.2, -9.44, 22.12], [-6.01, -7.68, 22.79], [-1.01, -13.04, 23.57], [-2.89, -11.17, 24.34], [1.19, -1.22, 24.4], [2.0, -2.71, 24.68], [5.46, -5.42, 24.96], [-3.02, -8.49, 25.24], [-3.79, -10.11, 25.48], [4.22, -6.64, 25.36], [-0.97, -12.29, 26.36], [1.52, -12.23, 6.67], [-0.45, -10.13, 7.38], [-3.44, -7.1, 8.77], [2.32, -8.38, 7.97], [0.6, -11.5, 7.82], [-0.18, -7.35, 8.52], [-1.0, -8.9, 8.42], [-3.0, -5.46, 8.83], [1.4, -10.81, 9.31], [-1.03, -9.37, 10.13], [1.8, -7.45, 10.72], [1.16, -11.42, 10.9], [-5.39, -5.86, 11.2], [2.81, -8.88, 11.36], [-0.42, -11.7, 11.59], [-3.77, -6.08, 11.79], [1.73, -10.11, 11.93], [-1.17, -8.38, 12.72], [-3.63, -6.62, 13.43], [1.73, -11.97, 14.22], [-1.36, -8.86, 14.39], [-0.56, -10.39, 14.68], [-4.66, -6.21, 14.78], [1.91, -9.11, 14.87], [1.1, -10.64, 15.16], [-0.74, -7.54, 15.34], [-3.63, -5.81, 16.12], [1.3, -11.13, 16.84], [-0.74, -9.4, 17.62], [-3.83, -6.29, 17.8], [1.91, -7.82, 18.09], [0.26, -10.72, 18.18], [-5.49, -6.54, 18.28], [-1.36, -8.07, 18.57], [-3.2, -4.97, 18.74], [1.3, -10.32, 19.53], [-1.17, -8.56, 20.24], [-3.21, -6.78, 21.1], [1.1, -10.78, 21.2], [1.92, -12.28, 21.58], [2.81, -8.2, 21.67], [-0.57, -11.03, 21.59], [-3.82, -5.47, 22.07], [1.72, -9.47, 22.16], [-1.25, -7.64, 22.97], [-3.64, -5.89, 23.78], [1.79, -11.26, 24.72], [-1.42, -8.21, 24.61], [-0.49, -9.69, 24.72], [-4.69, -5.6, 25.14], [2.02, -8.44, 25.15], [1.04, -9.89, 25.49], [-5.74, -6.97, 25.48], [-3.86, -5.31, 26.69], [1.03, -7.73, 43.13], [2.68, -4.19, 43.13], [0.61, -3.0, 43.73], [3.11, -6.54, 43.73], [4.37, -7.42, 41.74], [-0.65, -3.88, 41.73], [-3.04, -10.04, 41.67], [-0.63, -6.5, 41.66], [0.65, -7.42, 39.63], [3.06, -3.88, 39.63], [0.67, -2.93, 39.69], [3.05, -6.47, 39.69], [4.34, -7.38, 37.69], [-0.63, -3.84, 37.69], [-3.02, -9.98, 37.69], [-0.65, -6.44, 37.69], [0.64, -7.38, 35.69], [3.07, -3.84, 35.69], [0.68, -2.9, 35.69], [3.04, -6.44, 35.69], [4.34, -7.38, 33.7], [-0.63, -3.84, 33.7], [-3.02, -9.98, 33.7], [-0.65, -6.44, 33.69], [0.61, -7.35, 31.67], [3.1, -3.74, 31.65], [0.67, -2.91, 31.64], [2.94, -6.3, 31.89], [4.58, -7.32, 30.26], [-0.67, -3.91, 29.69], [-3.17, -10.02, 29.49], [-0.8, -6.46, 29.69], [0.73, -7.17, 27.82], [3.17, -4.56, 27.48], [-0.2, -2.3, 27.65], [3.23, -6.93, 28.22], [-6.36, -7.73, 43.13], [2.68, -11.27, 43.13], [0.61, -10.08, 43.73], [-4.29, -6.54, 43.73], [-3.03, -7.42, 41.74], [-0.65, -10.96, 41.73], [-3.04, -2.96, 41.67], [-0.63, -13.58, 41.66], [-6.74, -7.42, 39.63], [3.06, -10.96, 39.63], [0.67, -10.02, 39.69], [-4.34, -6.47, 39.69], [-3.05, -7.38, 37.69], [-0.63, -10.92, 37.69], [-3.02, -2.9, 37.69], [-0.65, -13.52, 37.69], [-6.75, -7.38, 35.69], [3.07, -10.92, 35.69], [0.68, -9.98, 35.69], [-4.35, -6.44, 35.69], [-3.05, -7.38, 33.7], [-0.63, -10.92, 33.7], [-3.02, -2.9, 33.7], [-0.65, -13.52, 33.69], [-6.69, -7.42, 31.75], [2.97, -11.02, 31.75], [0.63, -9.94, 31.63], [-4.32, -6.5, 31.67], [-3.2, -7.43, 29.49], [-0.8, -10.86, 29.72], [4.45, -9.91, 30.03], [-0.56, -13.37, 29.84], [0.17, -13.79, 27.41], [3.49, -9.51, 27.79], [0.91, -9.83, 27.7], [-4.68, -5.84, 28.11]], "largest_force_eV_per_A": 0.016}, "notes_on_the_results": {"warnings": ["Alone, the slab of GeO₂ has states deep in its gap, as a face that isn't fully reconstructed does. Its bare levels, the dipole and the work may therefore be far from a real surface's, and so may the line-up where the crystals hardly bond.", "The joined cell has rearranged, moving an atom of Cd in CdS by 1.5 Å, and another search could end elsewhere.", "Alone, the slab of GeO₂ has rearranged, moving an atom of O by 2.0 Å. Its bare levels are that slab's, and the work is measured against it.", "The comparison with measurements had each search's own bare slabs and joined cell, so it doesn't test a work that is found this way."]}, "run_times": ["structure search with the learned potential PET-MAD and D3 (234 atoms): 865 s on 16 vCPUs (AMD EPYC).", "r²SCAN+rVV10 potentials and edges of a bulk crystal in our DFT code, 2 runs (4 to 9 atoms): 4 to 5 s each on 16 vCPUs (AMD EPYC, Intel Xeon).", "HSE06 band edges of a bulk crystal in our DFT code, 2 runs (4 to 9 atoms): 9 to 23 s each on 16 vCPUs (AMD EPYC, Intel Xeon).", "r²SCAN+rVV10 relaxation of a slab in our DFT code, 3 runs (72 to 234 atoms): 36 to 890 s each on 16 vCPUs (AMD EPYC, Intel Xeon).", "r²SCAN+rVV10 single point of a slab in our DFT code, 3 runs (72 to 234 atoms): 38 to 226 s each on 16 vCPUs (AMD EPYC, Intel Xeon).", "r²SCAN+rVV10 single point of the table's slab in our DFT code (162 atoms): 46 s on 16 vCPUs (Intel Xeon).", "r²SCAN+rVV10 single point of a slab in our DFT code, 3 runs (162 to 234 atoms): 42 to 610 s each on 16 vCPUs (Intel Xeon).", "r²SCAN+rVV10 single point of a slab in our DFT code (72 atoms): 205 s on 8 vCPUs (Intel Xeon).", "potentials and band edges of a bulk crystal in our DFT code, in r²SCAN+rVV10, 2 runs (4 to 9 atoms): 4 to 7 s each on 16 vCPUs (AMD EPYC, Intel Xeon).", "search of a film's placings with the learned potential PET-MAD and D3 (234 atoms): 189 s on 16 vCPUs (AMD EPYC).", "r²SCAN+rVV10 relaxation of a slab in our DFT code (234 atoms): 385 s on 32 vCPUs (Intel Xeon).", "HSE06 band edges of GeO₂, at listed points and over the zone, in our DFT code (9 atoms): 12 s on 16 vCPUs (Intel Xeon).", "HSE06 band edges of CdS, at listed points and over the zone, in our DFT code (4 atoms): 12 s on 16 vCPUs (AMD EPYC)."]}